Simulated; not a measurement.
{"material": "amorphous C₈₈H₁₂ at 2.649 g/cm³", "nominal_atomic_percent": {"C": 88.0, "H": 12.0}, "how_its_cells_were_made": "Learned potentials (NEPs) cooled 6 melts of about 112 atoms (starting temperature 4000 K) at 35 K/ps, at the stated density. Of several coolings of each, the amorphous one of lowest energy was annealed by the learned potential PET-MAD. The amorphous ones were 1 from NEP89. VASP, in r²SCAN+rVV10 without spin, then relaxed each glass's atoms at 0 K. Springs hindered gas molecules from forming while it was hot. The density is an input. So fast a quench leaves far more dangling bonds than a real film has, and the composition may really crystallise or unmix.", "no_result": "Its thermal conductivity was to be calculated by the theory of Allen and Feldman, in r²SCAN+rVV10 by our DFT code. Our mean needs 3 amorphous cells with a value, and it had 1.", "notes_on_the_results": {"remarks": ["5 of the 6 melts ended with crystallites or stacked layers, and are left out."]}, "run_times": ["r²SCAN+rVV10 relaxation, perturbation theory and Allen–Feldman sums in our DFT code (112 atoms): 334 s on 16 vCPUs (AMD EPYC)."]}